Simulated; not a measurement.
{"material": "I4/mmm ZrH₂(101) on R32 Ga₇Te₁₀(01-12)", "family": "metals on semiconductors and insulators", "design": {"substrate": "Ga7Te10", "film": "ZrH2", "fit": 1}, "method": "One abrupt interface between two stoichiometric slabs in vacuum, at 0 K, with the film strained to the substrate. Indices are on the axes of each space group's standard setting. Each crystal was relaxed beforehand in r²SCAN+rVV10 in VASP. The learned potential PET-MAD ranked its faces and endings, and with D3 chose the arrangement, and but for magnetic metals and some other magnets set the film's thinning and inner displacements and each slab's far face, which DFT holds as they are. r²SCAN+rVV10 in our DFT code (PAW, 480 eV, dipole correction) relaxed up to 6 Å on each side of the interface, and the same atoms of each slab alone, for up to three pairs of endings. The values are those of the pair with the highest work of separation less the cost of its two cuts, which is the potential's less what the bare slabs gain in DFT. Band edges are those of the unstrained bulk crystals in HSE06, plus any spin–orbit shift from r²SCAN in VASP, lined up by the atoms' potentials in each slab's middle, and followed to the interface along any field there.", "check_against_measurements": {"summary": "The barriers were compared with published measurements on 249 pairs, whatever face was measured and with a pair's two barriers related by its measured gap, and were 0.45 eV off for electrons and 0.53 for holes (root mean square), with the largest misses on wide gaps. Their differences between two substrates under one metal beat predicting none, though for electrons only narrowly without the gaps of over 5 eV, but those between two metals on one substrate didn't: they were 0.44 eV off against 0.38, though 70% of those measured at 0.2 eV or more had the right sign. The works were compared with those of 62 pairs, mostly from liquid drops on ceramics or glass and then raised by 28% (the median by which the solid metals' calculated surface energies exceed their liquids' measured surface tensions), and were 0.76 J/m² too high on average, most of all on nitrides, SiC and diamond, and their differences were worse than predicting none (1.04 against 0.54 J/m²). The dipole is unchecked. Where two metals' barriers were calculated to differ by 0.65 eV or more, the measured difference was typically a third of that, so a ranking of metals is the calculation's, and may not hold in real contacts. The 25 electron barriers that were calculated at 0.6 eV or less, with 1.5 eV or more for holes, were 0.5 eV too low on average. About a fifth of the library was added after this comparison: most of its magnets, ordered alloys and semimetals, every crystal of over 24 atoms, and those with Pr, Nd or a noble gas. Eleven electron barriers with those metals, seven of them Cr's, were then 0.77 eV off, or 0.43 without Cr on BN, which was 2.2 eV too low. Three more were stopped unfinished.", "properties": {"electron barrier": {"bar": "missed, with an error in a change of substrate of 0.63 eV, against a bar of 0.40 and 1.31 for predicting no change", "least_change_taken_as_resolved": "0.65 eV"}, "hole barrier": {"bar": "missed, with an error in a change of substrate of 0.80 eV, against a bar of 0.40 and 1.71 for predicting no change", "least_change_taken_as_resolved": "0.8 eV"}}, "failed": {"a barrier's change between two metals on one substrate": "an error of 0.44 eV, against a bar of 0.40 and 0.38 for predicting no change", "work of separation": "an error in a change of 1.04 J/m², against a bar of 0.45 and 0.54 for predicting no change"}}, "known_limit": "Against measurements of liquid metals on crystals with a gap, this method's works of separation did worse than predicting no change. They are those of ideal, clean faces, and can be many times the measured ones, above all on diamond, SiC and nitrides.", "warnings": ["Only those faces of Ga₇Te₁₀ that have small cells were tried, so it may have one of lower energy.", "Nothing tests how far the two crystals would react in time, or whether this interface could be grown. Other faces, endings or oxygen contents can give very different values."], "caution": "Some of these results are doubtful; see the notes after them.", "substrate": {"formula": "Ga7Te10", "space_group": "R32", "lattice_lengths_A": [14.383, 14.383, 17.891], "face": "(01-12)", "cells_in_the_ending": 1, "outer_planes_before_relaxing": "Te, Ga₂Te at 0.7 Å, GaTe at 1.1 Å, Te₂ at 1.6 Å (the cut goes through a plane of Te₂, and leaves it partly filled, with Te)", "on_the_relaxed_bare_face": "each element's outermost atom lies at a depth of 0.0 Å for Te and 1.3 Å for Ga", "hse06_gap_eV": 1.49, "r2scan_rvv10_gap_without_spin_orbit_coupling_eV": 1.15, "spin_orbit_coupling_included": true, "bare_ionisation_energy_eV": 5.57, "bare_electron_affinity_eV": 4.08}, "film": {"formula": "ZrH2", "space_group": "I4/mmm", "lattice_lengths_A": [3.508, 3.508, 4.443], "face": "(101)", "cells_in_the_ending": 1, "outer_planes_before_relaxing": "H, Zr at 0.7 Å, H at 1.4 Å, H at 2.8 Å", "on_the_relaxed_bare_face": "each element's outermost atom lies at a depth of 0.0 Å for H and 0.9 Å for Zr", "note": "The lattice lengths are the unstrained crystal's, and the bare levels the strained film's.", "bare_work_function_eV": 3.76}, "fit": "15 cells of ZrH₂(101) on 1 of Ga₇Te₁₀(01-12), with [11-1] along [01-1-1], in 147.0 Å² and 316 atoms; the film is strained by +3.3% and −4.5% in the plane and +0.2% along its normal", "values": {"electron_barrier_eV": 1.01, "hole_barrier_eV": 0.48, "work_of_separation_J_per_m2": 1.19, "shortest_distance_across_A": 2.16, "interface_dipole_eV": -1.33}, "standard_errors": {}, "definitions": {"electron_barrier_eV": "The substrate's conduction edge less the Fermi level.", "hole_barrier_eV": "The Fermi level less the substrate's valence edge.", "work_of_separation_J_per_m2": "The energy to part the interface into two relaxed slabs, with the film still strained.", "shortest_distance_across_A": "The shortest distance between an atom of the substrate and one of the film.", "interface_dipole_eV": "How far joining raises the film's levels against the substrate's, from where a common vacuum level puts them."}, "search": ["the learned potential PET-MAD, with D3's dispersion, relaxed 32 placings, and has a work of separation of 1.20 J/m² for this one", "Ga₇Te₁₀ ends, before relaxing and in one cell of its face, in Te, Ga₂Te at 0.7 Å, GaTe at 1.1 Å, Te₂ at 1.6 Å (the cut goes through a plane of Te₂, and leaves it partly filled, with Te)", "ZrH₂ ends, before relaxing and in one cell of its face, in H, Zr at 0.7 Å, H at 1.4 Å, H at 2.8 Å"], "other_endings": [], "bonding": "shortest distance across 2.16 Å (H–Ga, the film's atom first); contacts within 1.17 times their covalent radii and 0.7 Å of both atoms' shortest: Zr–Ga 2.7 per nm² at 2.66–3.03 Å, Zr–Te 8.8 per nm² at 2.80–3.29 Å", "structure": {"cell_A": [[10.224, 0.0, 0.0], [0.0, 14.383, 0.0], [0.0, 0.0, 53.76]], "symbols": "Te Ga Ga Te Ga Te Te Te Te Ga Te Te Te Ga Te Ga Ga Ga Ga Te Ga Te Te Te Ga Te Te Te Te Ga Te Ga Ga Te Te Ga Ga Te Ga Te Te Te Te Ga Te Te Te Ga Te Ga Ga Ga Ga Te Ga Te Te Te Ga Te Te Te Te Ga Te Ga Ga Te Te Ga Ga Te Ga Te Te Te Te Ga Te Te Te Ga Te Ga Ga Ga Ga Te Ga Te Te Te Ga Te Te Te Te Ga Te Ga Ga Te Te Ga Ga Te Ga Te Te Te Te Ga Te Te Te Ga Te Ga Ga Ga Ga Te Ga Te Te Te Ga Te Te Te Te Ga Te Ga Ga Te H Zr H H Zr H H Zr H H Zr H H Zr H H Zr H H Zr H H Zr H H Zr H H Zr H H Zr H H Zr H H Zr H H Zr H H Zr H H Zr H H Zr H H Zr H H Zr H H Zr H H Zr H H Zr H H Zr H H Zr H H Zr H H Zr H H Zr H H Zr H H Zr H H Zr H H Zr H H Zr H H Zr H H Zr H H Zr H H Zr H H Zr H H Zr H H Zr H H Zr H H Zr H H Zr H H Zr H H Zr H H Zr H H Zr H H Zr H H Zr H H Zr H H Zr H H Zr H H Zr H H Zr H H Zr H H Zr H H Zr H H Zr H H Zr H H Zr H H Zr H", "substrate_atoms": 136, "positions_from_the_learned_potential_A": [[0.3, 5.99, 7.13], [9.06, 10.29, 8.24], [4.65, 3.67, 8.02], [7.86, 12.61, 7.96], [9.47, 0.11, 8.81], [7.32, 8.45, 8.35], [8.71, 2.45, 8.37], [4.73, 0.68, 8.73], [1.29, 10.12, 8.63], [1.19, 7.51, 8.88], [3.77, 7.21, 9.47], [2.02, 3.57, 9.6], [4.52, 11.44, 10.1], [6.68, 1.88, 9.95], [1.13, 13.74, 10.41], [6.94, 12.2, 10.5], [2.99, 1.35, 10.59], [8.12, 8.37, 10.81], [3.73, 4.99, 10.94], [10.02, 6.6, 11.07], [4.26, 9.13, 11.23], [6.25, 4.32, 10.77], [8.83, 10.8, 11.75], [7.22, 0.08, 11.88], [9.83, 0.29, 12.42], [9.84, 2.92, 12.47], [6.19, 7.91, 12.59], [2.18, 9.57, 12.86], [3.7, 1.23, 13.09], [1.04, 7.19, 13.33], [3.05, 5.44, 13.49], [7.16, 10.14, 13.71], [1.98, 3.02, 13.72], [0.32, 13.11, 14.33], [5.43, 11.93, 14.33], [8.88, 3.02, 14.95], [3.7, 10.14, 14.96], [7.81, 5.44, 15.18], [9.82, 7.19, 15.34], [7.16, 1.23, 15.58], [8.68, 9.57, 15.81], [4.67, 7.91, 16.08], [1.01, 2.89, 16.2], [1.06, 0.24, 16.29], [3.67, 0.0, 16.78], [2.02, 10.77, 16.93], [4.48, 4.23, 17.32], [6.59, 9.16, 17.42], [0.92, 6.57, 17.58], [6.93, 4.98, 17.66], [2.8, 8.41, 17.92], [7.96, 1.22, 18.01], [3.83, 12.18, 18.27], [9.83, 13.76, 18.36], [4.17, 1.97, 18.52], [6.27, 11.42, 18.61], [8.73, 3.58, 19.0], [7.08, 7.19, 19.15], [9.69, 7.43, 19.65], [9.75, 10.08, 19.73], [6.09, 0.72, 19.85], [2.08, 2.37, 20.13], [3.6, 8.42, 20.36], [0.93, 0.0, 20.6], [2.95, 12.63, 20.75], [7.05, 2.95, 20.98], [1.88, 10.21, 20.99], [0.21, 5.92, 21.6], [5.32, 4.74, 21.6], [8.77, 10.21, 22.21], [3.6, 2.95, 22.22], [7.7, 12.63, 22.45], [9.72, 0.0, 22.6], [7.05, 8.42, 22.84], [8.57, 2.37, 23.07], [4.56, 0.72, 23.35], [0.9, 10.08, 23.47], [0.96, 7.43, 23.55], [3.57, 7.19, 24.05], [1.92, 3.58, 24.2], [4.37, 11.42, 24.59], [6.48, 1.97, 24.68], [0.82, 13.76, 24.85], [6.82, 12.18, 24.93], [2.69, 1.22, 25.19], [7.85, 8.41, 25.28], [3.72, 4.98, 25.54], [9.72, 6.57, 25.62], [4.06, 9.16, 25.78], [6.17, 4.23, 25.88], [8.62, 10.77, 26.27], [6.98, 0.0, 26.42], [9.59, 0.24, 26.91], [9.64, 2.89, 27.0], [5.98, 7.91, 27.12], [1.97, 9.57, 27.39], [3.49, 1.23, 27.63], [0.83, 7.19, 27.86], [2.84, 5.44, 28.02], [6.94, 10.14, 28.24], [1.77, 3.02, 28.25], [0.11, 13.11, 28.87], [5.22, 11.93, 28.87], [8.66, 3.02, 29.48], [3.49, 10.14, 29.49], [7.59, 5.44, 29.71], [9.61, 7.19, 29.87], [6.95, 1.23, 30.11], [8.47, 9.57, 30.34], [4.39, 8.02, 30.88], [0.85, 2.89, 30.68], [0.83, 0.24, 30.84], [3.43, 0.03, 31.33], [1.72, 10.95, 31.26], [4.26, 4.18, 31.63], [6.48, 9.08, 32.11], [0.76, 6.64, 32.13], [6.62, 5.03, 32.17], [2.39, 8.7, 32.61], [7.65, 1.2, 32.56], [3.68, 12.11, 32.61], [9.68, 13.98, 33.08], [3.98, 2.01, 33.06], [5.96, 11.19, 33.56], [8.68, 3.61, 32.97], [7.08, 7.11, 33.79], [9.8, 7.39, 34.46], [9.43, 10.11, 34.33], [5.77, 0.46, 34.32], [1.99, 2.98, 34.69], [3.37, 6.64, 35.07], [0.09, 1.11, 35.19], [2.48, 12.33, 35.05], [8.48, 3.17, 35.46], [1.79, 9.48, 34.9], [5.59, 3.88, 35.2], [1.62, 12.25, 46.63], [3.25, 13.21, 45.77], [0.18, 11.29, 45.11], [3.52, 13.23, 43.74], [0.46, 11.31, 42.98], [2.14, 12.27, 42.29], [0.66, 11.3, 40.92], [2.33, 12.28, 40.24], [4.0, 13.22, 39.48], [2.43, 12.31, 38.16], [2.76, 10.4, 37.41], [0.97, 11.29, 36.98], [2.98, 0.74, 46.63], [4.61, 1.7, 45.77], [1.54, 14.17, 45.11], [4.88, 1.72, 43.74], [1.82, 14.19, 42.98], [3.51, 0.77, 42.29], [2.04, 14.19, 40.93], [3.73, 0.77, 40.22], [5.39, 1.72, 39.45], [3.89, 0.75, 38.11], [4.14, 13.19, 37.39], [2.41, 14.22, 36.92], [4.34, 3.62, 46.63], [5.98, 4.58, 45.77], [2.91, 2.66, 45.11], [6.25, 4.6, 43.74], [3.18, 2.68, 42.98], [4.87, 3.64, 42.29], [3.39, 2.68, 40.92], [5.05, 3.65, 40.22], [6.75, 4.6, 39.6], [5.19, 3.59, 38.15], [5.54, 1.66, 37.22], [3.76, 2.57, 36.93], [8.43, 12.25, 46.63], [10.07, 13.21, 45.77], [7.0, 11.29, 45.11], [0.11, 13.23, 43.74], [7.27, 11.31, 42.98], [8.96, 12.27, 42.29], [7.47, 11.31, 40.92], [9.17, 12.25, 40.24], [0.61, 13.21, 39.47], [9.3, 12.24, 38.13], [9.52, 10.35, 37.3], [7.8, 11.34, 36.65], [9.8, 0.74, 46.63], [1.21, 1.7, 45.77], [8.36, 14.17, 45.11], [1.47, 1.72, 43.74], [8.63, 14.19, 42.98], [0.1, 0.77, 42.29], [8.84, 14.18, 40.94], [0.32, 0.74, 40.28], [1.99, 1.71, 39.52], [0.45, 0.69, 38.24], [0.71, 13.24, 37.33], [9.1, 14.1, 36.76], [0.94, 3.62, 46.63], [2.57, 4.58, 45.77], [9.72, 2.66, 45.11], [2.84, 4.6, 43.74], [10.0, 2.68, 42.98], [1.46, 3.64, 42.29], [0.01, 2.69, 40.94], [1.7, 3.65, 40.22], [3.36, 4.6, 39.38], [1.83, 3.66, 38.11], [2.08, 1.68, 37.44], [0.33, 2.65, 37.12], [2.3, 6.5, 46.63], [3.93, 7.46, 45.77], [0.86, 5.54, 45.11], [4.2, 7.47, 43.74], [1.14, 5.56, 42.98], [2.82, 6.52, 42.29], [1.34, 5.57, 40.91], [3.01, 6.52, 40.19], [4.68, 7.48, 39.5], [3.11, 6.49, 38.09], [3.43, 4.56, 37.13], [1.6, 5.5, 36.81], [3.66, 9.37, 46.63], [5.3, 10.33, 45.77], [2.23, 8.41, 45.11], [5.56, 10.35, 43.74], [2.5, 8.43, 42.98], [4.19, 9.4, 42.29], [2.7, 8.43, 40.91], [4.38, 9.41, 40.25], [6.06, 10.35, 39.45], [4.51, 9.46, 38.16], [4.81, 7.52, 37.45], [3.08, 8.49, 37.08], [5.02, 12.25, 46.63], [6.66, 13.21, 45.77], [3.59, 11.29, 45.11], [6.93, 13.23, 43.74], [3.86, 11.31, 42.98], [5.55, 12.27, 42.29], [4.05, 11.32, 40.93], [5.73, 12.26, 40.25], [7.43, 13.2, 39.55], [5.82, 12.22, 38.17], [6.17, 10.35, 37.36], [4.47, 11.26, 36.78], [6.39, 0.74, 46.63], [8.02, 1.7, 45.77], [4.95, 14.17, 45.11], [8.29, 1.72, 43.74], [5.23, 14.19, 42.98], [6.91, 0.77, 42.29], [5.41, 14.18, 40.93], [7.09, 0.77, 40.27], [8.79, 1.7, 39.64], [7.21, 0.69, 38.2], [7.52, 13.14, 37.55], [5.84, 14.06, 36.88], [7.75, 3.62, 46.63], [9.39, 4.58, 45.77], [6.32, 2.66, 45.11], [9.65, 4.6, 43.74], [6.59, 2.68, 42.98], [8.28, 3.64, 42.29], [6.78, 2.7, 40.93], [8.5, 3.65, 40.3], [10.16, 4.59, 39.5], [8.63, 3.6, 38.29], [8.93, 1.62, 37.59], [7.24, 2.6, 37.21], [9.11, 6.5, 46.63], [0.53, 7.46, 45.77], [7.68, 5.54, 45.11], [0.79, 7.47, 43.74], [7.95, 5.56, 42.98], [9.64, 6.52, 42.29], [8.17, 5.59, 40.93], [9.85, 6.54, 40.19], [1.3, 7.48, 39.37], [9.96, 6.56, 38.07], [10.21, 4.59, 37.46], [8.5, 5.54, 36.77], [0.25, 9.37, 46.63], [1.89, 10.33, 45.77], [9.04, 8.41, 45.11], [2.16, 10.35, 43.74], [9.32, 8.43, 42.98], [0.78, 9.4, 42.29], [9.52, 8.44, 40.91], [0.98, 9.38, 40.21], [2.64, 10.35, 39.49], [1.08, 9.38, 38.11], [1.38, 7.49, 37.16], [9.85, 8.45, 36.81], [5.71, 6.5, 46.63], [7.34, 7.46, 45.77], [4.27, 5.54, 45.11], [7.61, 7.47, 43.74], [4.55, 5.56, 42.98], [6.23, 6.52, 42.29], [4.74, 5.58, 40.91], [6.45, 6.55, 40.26], [8.12, 7.48, 39.42], [6.58, 6.57, 38.16], [6.92, 4.6, 37.56], [5.11, 5.58, 37.27], [7.07, 9.37, 46.63], [8.7, 10.33, 45.77], [5.63, 8.41, 45.11], [8.97, 10.35, 43.74], [5.91, 8.43, 42.98], [7.6, 9.4, 42.29], [6.11, 8.46, 40.92], [7.8, 9.4, 40.2], [9.48, 10.33, 39.47], [7.89, 9.38, 38.06], [8.18, 7.48, 37.3], [6.43, 8.45, 36.61]], "relaxed_positions_A": [[0.3, 5.99, 7.13], [9.06, 10.29, 8.24], [4.65, 3.67, 8.02], [7.86, 12.61, 7.96], [9.47, 0.11, 8.81], [7.32, 8.45, 8.35], [8.71, 2.45, 8.37], [4.73, 0.68, 8.73], [1.29, 10.12, 8.63], [1.19, 7.51, 8.88], [3.77, 7.21, 9.47], [2.02, 3.57, 9.6], [4.52, 11.44, 10.1], [6.68, 1.88, 9.95], [1.13, 13.74, 10.41], [6.94, 12.2, 10.5], [2.99, 1.35, 10.59], [8.12, 8.37, 10.81], [3.73, 4.99, 10.94], [10.02, 6.6, 11.07], [4.26, 9.13, 11.23], [6.25, 4.32, 10.77], [8.83, 10.8, 11.75], [7.22, 0.08, 11.88], [9.83, 0.29, 12.42], [9.84, 2.92, 12.47], [6.19, 7.91, 12.59], [2.18, 9.57, 12.86], [3.7, 1.23, 13.09], [1.04, 7.19, 13.33], [3.05, 5.44, 13.49], [7.16, 10.14, 13.71], [1.98, 3.02, 13.72], [0.32, 13.11, 14.33], [5.43, 11.93, 14.33], [8.88, 3.02, 14.95], [3.7, 10.14, 14.96], [7.81, 5.44, 15.18], [9.82, 7.19, 15.34], [7.16, 1.23, 15.58], [8.68, 9.57, 15.81], [4.67, 7.91, 16.08], [1.01, 2.89, 16.2], [1.06, 0.24, 16.29], [3.67, 0.0, 16.78], [2.02, 10.77, 16.93], [4.48, 4.23, 17.32], [6.59, 9.16, 17.42], [0.92, 6.57, 17.58], [6.93, 4.98, 17.66], [2.8, 8.41, 17.92], [7.96, 1.22, 18.01], [3.83, 12.18, 18.27], [9.83, 13.76, 18.36], [4.17, 1.97, 18.52], [6.27, 11.42, 18.61], [8.73, 3.58, 19.0], [7.08, 7.19, 19.15], [9.69, 7.43, 19.65], [9.75, 10.08, 19.73], [6.09, 0.72, 19.85], [2.08, 2.37, 20.13], [3.6, 8.42, 20.36], [0.93, 0.0, 20.6], [2.95, 12.63, 20.75], [7.05, 2.95, 20.98], [1.88, 10.21, 20.99], [0.21, 5.92, 21.6], [5.32, 4.74, 21.6], [8.77, 10.21, 22.21], [3.6, 2.95, 22.22], [7.7, 12.63, 22.45], [9.72, 0.0, 22.6], [7.05, 8.42, 22.84], [8.57, 2.37, 23.07], [4.56, 0.72, 23.35], [0.9, 10.08, 23.47], [0.96, 7.43, 23.55], [3.57, 7.19, 24.05], [1.92, 3.58, 24.2], [4.37, 11.42, 24.59], [6.48, 1.97, 24.68], [0.82, 13.76, 24.85], [6.82, 12.18, 24.93], [2.69, 1.22, 25.19], [7.85, 8.41, 25.28], [3.72, 4.98, 25.54], [9.72, 6.57, 25.62], [4.06, 9.16, 25.78], [6.17, 4.23, 25.88], [8.62, 10.77, 26.27], [6.98, 0.0, 26.42], [9.59, 0.24, 26.91], [9.64, 2.89, 27.0], [5.98, 7.91, 27.12], [1.97, 9.57, 27.39], [3.49, 1.23, 27.63], [0.83, 7.19, 27.86], [2.84, 5.44, 28.02], [6.94, 10.14, 28.24], [1.77, 3.02, 28.25], [0.11, 13.11, 28.87], [5.22, 11.93, 28.87], [8.66, 3.02, 29.48], [3.49, 10.14, 29.49], [7.59, 5.44, 29.71], [9.61, 7.19, 29.87], [6.95, 1.23, 30.11], [8.47, 9.57, 30.34], [4.36, 8.0, 30.86], [0.84, 2.89, 30.69], [0.78, 0.25, 30.84], [3.39, 0.05, 31.31], [1.73, 10.94, 31.28], [4.26, 4.19, 31.63], [6.46, 9.1, 32.05], [0.76, 6.64, 32.14], [6.61, 5.08, 32.16], [2.4, 8.7, 32.63], [7.59, 1.18, 32.58], [3.71, 12.13, 32.58], [9.64, 13.96, 33.09], [3.91, 2.02, 33.04], [5.99, 11.23, 33.45], [8.62, 3.61, 32.98], [7.01, 7.14, 33.79], [9.73, 7.36, 34.47], [9.44, 10.1, 34.39], [5.64, 0.51, 34.36], [1.95, 2.97, 34.71], [3.37, 6.65, 35.08], [0.08, 1.06, 35.22], [2.45, 12.3, 35.03], [8.52, 3.15, 35.46], [1.79, 9.5, 34.92], [5.6, 3.89, 35.21], [1.56, 12.21, 46.66], [3.2, 13.17, 45.79], [0.13, 11.25, 45.13], [3.47, 13.19, 43.77], [0.4, 11.27, 43.01], [2.09, 12.23, 42.31], [0.65, 11.29, 40.94], [2.34, 12.27, 40.24], [4.02, 13.22, 39.47], [2.47, 12.34, 38.17], [2.8, 10.41, 37.46], [1.01, 11.3, 36.98], [2.93, 0.7, 46.66], [4.56, 1.66, 45.79], [1.49, 14.12, 45.13], [4.83, 1.68, 43.77], [1.76, 14.14, 43.01], [3.45, 0.72, 42.31], [2.03, 14.17, 40.95], [3.73, 0.76, 40.23], [5.4, 1.71, 39.46], [3.89, 0.75, 38.14], [4.16, 13.21, 37.35], [2.46, 14.25, 36.84], [4.29, 3.58, 46.66], [5.92, 4.54, 45.79], [2.85, 2.62, 45.13], [6.19, 4.56, 43.77], [3.13, 2.64, 43.01], [4.82, 3.6, 42.31], [3.37, 2.67, 40.95], [5.04, 3.63, 40.21], [6.74, 4.58, 39.6], [5.18, 3.61, 38.16], [5.57, 1.68, 37.26], [3.78, 2.55, 36.89], [8.38, 12.21, 46.66], [10.01, 13.17, 45.79], [6.94, 11.25, 45.13], [0.06, 13.19, 43.77], [7.22, 11.27, 43.01], [8.9, 12.23, 42.31], [7.45, 11.3, 40.96], [9.18, 12.25, 40.26], [0.63, 13.2, 39.49], [9.32, 12.26, 38.16], [9.56, 10.36, 37.37], [7.83, 11.34, 36.72], [9.74, 0.7, 46.66], [1.15, 1.66, 45.79], [8.31, 14.12, 45.13], [1.42, 1.68, 43.77], [8.58, 14.14, 43.01], [0.04, 0.72, 42.31], [8.81, 14.17, 40.97], [0.32, 0.74, 40.29], [1.99, 1.71, 39.55], [0.46, 0.7, 38.26], [0.76, 13.26, 37.37], [9.15, 14.09, 36.77], [0.88, 3.58, 46.66], [2.52, 4.54, 45.79], [9.67, 2.62, 45.13], [2.78, 4.56, 43.77], [9.94, 2.64, 43.01], [1.41, 3.6, 42.31], [-0.01, 2.67, 40.96], [1.69, 3.65, 40.23], [3.36, 4.58, 39.4], [1.83, 3.68, 38.12], [2.1, 1.7, 37.48], [0.36, 2.65, 37.11], [2.24, 6.45, 46.66], [3.88, 7.41, 45.79], [0.81, 5.5, 45.13], [4.15, 7.43, 43.77], [1.08, 5.52, 43.01], [2.77, 6.48, 42.31], [1.31, 5.56, 40.93], [2.99, 6.49, 40.17], [4.7, 7.45, 39.54], [3.12, 6.49, 38.11], [3.47, 4.58, 37.14], [1.62, 5.5, 36.81], [3.61, 9.33, 46.66], [5.24, 10.29, 45.79], [2.17, 8.37, 45.13], [5.51, 10.31, 43.77], [2.45, 8.39, 43.01], [4.13, 9.35, 42.31], [2.67, 8.41, 40.93], [4.38, 9.38, 40.27], [6.07, 10.33, 39.52], [4.51, 9.45, 38.2], [4.82, 7.54, 37.49], [3.15, 8.55, 36.98], [4.97, 12.21, 46.66], [6.61, 13.17, 45.79], [3.54, 11.25, 45.13], [6.87, 13.19, 43.77], [3.81, 11.27, 43.01], [5.5, 12.23, 42.31], [4.03, 11.3, 40.95], [5.72, 12.26, 40.25], [7.43, 13.2, 39.59], [5.84, 12.26, 38.19], [6.19, 10.37, 37.48], [4.54, 11.26, 36.75], [6.33, 0.7, 46.66], [7.97, 1.66, 45.79], [4.9, 14.12, 45.13], [8.24, 1.68, 43.77], [5.17, 14.14, 43.01], [6.86, 0.72, 42.31], [5.4, 14.17, 40.95], [7.09, 0.76, 40.27], [8.79, 1.69, 39.66], [7.22, 0.72, 38.2], [7.56, 13.17, 37.59], [5.91, 14.07, 36.9], [7.7, 3.58, 46.66], [9.33, 4.54, 45.79], [6.26, 2.62, 45.13], [9.6, 4.56, 43.77], [6.54, 2.64, 43.01], [8.22, 3.6, 42.31], [6.76, 2.68, 40.94], [8.5, 3.64, 40.31], [10.17, 4.58, 39.52], [8.62, 3.61, 38.3], [8.95, 1.64, 37.6], [7.28, 2.59, 37.13], [9.06, 6.45, 46.66], [0.47, 7.41, 45.79], [7.62, 5.5, 45.13], [0.74, 7.43, 43.77], [7.9, 5.52, 43.01], [9.59, 6.48, 42.31], [8.16, 5.57, 40.96], [9.85, 6.52, 40.21], [1.3, 7.46, 39.41], [9.99, 6.57, 38.1], [10.22, 4.59, 37.49], [8.5, 5.58, 36.77], [0.2, 9.33, 46.66], [1.83, 10.29, 45.79], [8.99, 8.37, 45.13], [2.1, 10.31, 43.77], [9.26, 8.39, 43.01], [0.73, 9.35, 42.31], [9.51, 8.43, 40.94], [0.99, 9.38, 40.23], [2.66, 10.33, 39.53], [1.11, 9.39, 38.14], [1.44, 7.52, 37.19], [9.88, 8.44, 36.85], [5.65, 6.45, 46.66], [7.29, 7.41, 45.79], [4.22, 5.5, 45.13], [7.55, 7.43, 43.77], [4.49, 5.52, 43.01], [6.18, 6.48, 42.31], [4.71, 5.56, 40.93], [6.46, 6.53, 40.29], [8.13, 7.47, 39.49], [6.57, 6.57, 38.2], [6.93, 4.63, 37.57], [5.17, 5.6, 37.2], [7.02, 9.33, 46.66], [8.65, 10.29, 45.79], [5.58, 8.37, 45.13], [8.92, 10.31, 43.77], [5.85, 8.39, 43.01], [7.54, 9.35, 42.31], [6.1, 8.44, 40.96], [7.81, 9.39, 40.24], [9.49, 10.32, 39.52], [7.91, 9.41, 38.13], [8.22, 7.5, 37.42], [6.48, 8.46, 36.7]], "largest_force_eV_per_A": 0.036}, "notes_on_the_results": {"warnings": ["The slab of Ga₇Te₁₀ carries a field, by which its levels are put 0.26 eV lower at the interface than in its middle. The values are less sure for that.", "Alone, the slab of Ga₇Te₁₀ has states deep in its gap, as a face that isn't fully reconstructed does. Its bare levels, the dipole and the work may therefore be far from a real surface's, and so may the line-up where the crystals hardly bond.", "The joined cell has rearranged, moving an atom of Te in Ga₇Te₁₀ by 1.8 Å, and another search could end elsewhere.", "The crystals have begun to react or mix, and the values include that. These atoms have lost at least half of their shortest bonds to their own crystal, and are bonded to the other: 1 Te of Ga₇Te₁₀ (from Ga to Zr)."]}, "run_times": ["structure search with the learned potential PET-MAD and D3 (316 atoms): 859 s on 16 vCPUs (AMD EPYC).", "r²SCAN+rVV10 potentials and edges of a bulk crystal in our DFT code (34 atoms): 32 s on 16 vCPUs (Intel Xeon).", "HSE06 band edges of a bulk crystal in our DFT code (34 atoms): 57 s on 60 vCPUs (AMD EPYC).", "r²SCAN+rVV10 relaxation of a slab in our DFT code, 3 runs (136 to 316 atoms): 122 to 1,699 s each on 16 vCPUs (AMD EPYC).", "r²SCAN+rVV10 single point of a slab in our DFT code (316 atoms): 510 s on 60 vCPUs (Intel Xeon).", "r²SCAN+rVV10 single point of a slab in our DFT code, 2 runs (136 to 180 atoms): 70 to 309 s each on 16 vCPUs (AMD EPYC)."]}